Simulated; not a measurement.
{"formula": "YCmSe3", "space_group": "Cmcm", "property": "effective masses", "method": {"name": "r²SCAN+rVV10 without spin–orbit coupling or phonons, as the bare bands' conductivity masses, averaged over each edge's carriers at 300 K", "program": "The DFT code and BoltzTraP2 26.3.1", "known_error": "We have no test on magnets or on f bands, whose masses depend strongly on the functional."}, "notes": ["A carrier's mass is the harmonic mean over directions.", "The distance to the next band is the least at one k-point, among the states within 0.1 eV of the edge.", "The moments are held in their order, which a real crystal may have lost at 300 K. Another order, even of nearly the same energy, can halve or double a heavy mass.", "In reality an actinide's 5f bands are much changed by spin–orbit coupling and by correlation, which are left out, so the figures for any edge that is made of them are only a rough guide.", "The remaining notes are on the crystal's structure and ground state.", "Nearly all the compounds of Cm from which the hull is built are copies of like elements' compounds, so a missing competing phase is likelier than usual.", "r²SCAN+rVV10 can choose the wrong magnetic order, or give one to a crystal that really has none."], "caution": "The crystal's structure or ground state is in some doubt; see the notes after the results.", "structure": {"cell": {"a": 3.998, "b": 13.146, "c": 9.979}, "sites": [["Y", "4a", 0, 0, 0], ["Cm", "4c", 0, 0.25, 0.25], ["Se", "4c", 0, 0.9072, 0.25], ["Se", "8f", 0, 0.3543, 0.567]], "relaxed_in": "r²SCAN+rVV10", "starting_structure": "a guess, made by putting other elements into another crystal's structure, with its cell estimated from like compounds, by learned potentials and a fit to DFT's volumes"}, "values": {"electron_mass_mₑ": 0.61, "electron_masses_by_direction_mₑ": {"along a": 0.38, "along c": 0.79, "along b": 0.97}, "electron_density_of_states_mass_mₑ": 0.66, "effective_density_of_conduction_states_at_300_K_per_cm3": 1.3e+19, "distance_to_the_next_conduction_band_of_its_spin_eV": 0.29, "hole_mass_mₑ": 0.6, "hole_masses_by_direction_mₑ": {"along c": 0.28, "along b": 1.3, "along a": 1.4}, "hole_density_of_states_mass_mₑ": 0.74, "effective_density_of_valence_states_at_300_K_per_cm3": 1.6e+19, "distance_to_the_next_valence_band_of_its_spin_eV": 0.21}, "ground_state": {"method": "r²SCAN+rVV10", "program": "dft", "energy_above_hull_meV_per_atom": 11, "magnetic_order": "antiferromagnetic", "kind_of_order_is_decided_in_this_method": false}, "notes_on_the_results": {"notes": ["The magnetic cell is twice as large as the crystal's primitive cell. That folds the bands, so the next band can be the same one, brought from another wavevector.", "The remaining notes are on the crystal's structure and ground state.", "Another structure of this formula, one built by analogy with a form of SmLuSe₃, in space group P2_1/m, lies 8 meV per atom below the crystal.", "The magnetic order is undecided, since the lowest states are too close to rank with confidence.", "The gap depends on the order: in r²SCAN+rVV10 and on the same k-points, another state, with a net moment of 7.0 μB per formula unit, has a gap that is 0.08 eV narrower.", "At its size, the gap in r²SCAN+rVV10 is typically 20 to 40% too narrow, by our tests, and can be under half the real one."]}, "run_times": {"this_property": ["r²SCAN+rVV10 single point with band energies, 6 runs (20 atoms, 80 k-points, spin-polarised): from 54 s (bands at 80 k-points) to 8.1 min (bands at 320 k-points) on 16 vCPUs, summing to 21 min.", "BoltzTraP2, band interpolation and Boltzmann transport (20 atoms, 12 bands, 365 irreducible k-points): 13 s on 4 vCPUs (AMD EPYC).", "Together these used 5.6 vCPU-hours."]}}